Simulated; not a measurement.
{"material": "Fm-3m Co₂MnSi(110) on P-4m2 Si₃Ge(112) [diamond structure (110)]", "family": "metals on semiconductors and insulators", "design": {"substrate": "Si3Ge", "film": "Co2MnSi", "fit": 1}, "method": "One abrupt interface between two stoichiometric slabs in vacuum, at 0 K, with the film strained to the substrate. Indices are on the axes of each space group's standard setting. Each crystal was relaxed beforehand in r²SCAN+rVV10 in VASP. The learned potential PET-MAD ranked its faces and endings, and with D3 chose the arrangement, and but for magnetic metals and some other magnets set the film's thinning and inner displacements and each slab's far face, which DFT holds as they are. r²SCAN+rVV10 in our DFT code (PAW, 480 eV, dipole correction) relaxed up to 6 Å on each side of the interface, and the same atoms of each slab alone, for up to three pairs of endings. The values are those of the pair with the highest work of separation less the cost of its two cuts, which is the potential's less what the bare slabs gain in DFT. Band edges are those of the unstrained bulk crystals in HSE06, plus any spin–orbit shift from r²SCAN in VASP, lined up by the atoms' potentials in each slab's middle, and followed to the interface along any field there.", "check_against_measurements": {"summary": "The barriers were compared with published measurements on 249 pairs, whatever face was measured and with a pair's two barriers related by its measured gap, and were 0.45 eV off for electrons and 0.53 for holes (root mean square), with the largest misses on wide gaps. Their differences between two substrates under one metal beat predicting none, though for electrons only narrowly without the gaps of over 5 eV, but those between two metals on one substrate didn't: they were 0.44 eV off against 0.38, though 70% of those measured at 0.2 eV or more had the right sign. The works were compared with those of 62 pairs, mostly from liquid drops on ceramics or glass and then raised by 28% (the median by which the solid metals' calculated surface energies exceed their liquids' measured surface tensions), and were 0.76 J/m² too high on average, most of all on nitrides, SiC and diamond, and their differences were worse than predicting none (1.04 against 0.54 J/m²). The dipole is unchecked. Where two metals' barriers were calculated to differ by 0.65 eV or more, the measured difference was typically a third of that, so a ranking of metals is the calculation's, and may not hold in real contacts. The 25 electron barriers that were calculated at 0.6 eV or less, with 1.5 eV or more for holes, were 0.5 eV too low on average. About a fifth of the library was added after this comparison: most of its magnets, ordered alloys and semimetals, every crystal of over 24 atoms, and those with Pr, Nd or a noble gas. Eleven electron barriers with those metals, seven of them Cr's, were then 0.77 eV off, or 0.43 without Cr on BN, which was 2.2 eV too low. Three more were stopped unfinished.", "properties": {"electron barrier": {"bar": "missed, with an error in a change of substrate of 0.63 eV, against a bar of 0.40 and 1.31 for predicting no change", "least_change_taken_as_resolved": "0.65 eV"}, "hole barrier": {"bar": "missed, with an error in a change of substrate of 0.80 eV, against a bar of 0.40 and 1.71 for predicting no change", "least_change_taken_as_resolved": "0.8 eV"}}, "failed": {"a barrier's change between two metals on one substrate": "an error of 0.44 eV, against a bar of 0.40 and 0.38 for predicting no change", "work of separation": "an error in a change of 1.04 J/m², against a bar of 0.45 and 0.54 for predicting no change"}}, "known_limit": "Against measurements of liquid metals on crystals with a gap, this method's works of separation did worse than predicting no change. They are those of ideal, clean faces, and can be many times the measured ones, above all on diamond, SiC and nitrides.", "warnings": ["Si₃Ge is a small ordered cell, which stands for a crystal whose mixed atoms are usually disordered. Its gap and band edges may differ from a random one's by a few tenths of an eV.", "Nothing tests how far the two crystals would react in time, or whether this interface could be grown. Other faces, endings or oxygen contents can give very different values."], "caution": "Some of these results are doubtful; see the notes after them.", "substrate": {"formula": "Si3Ge", "space_group": "P-4m2", "lattice_lengths_A": [3.868, 3.868, 5.496], "face": "(112)", "cells_in_the_ending": 1, "outer_planes_before_relaxing": "Si₃Ge, Si₃Ge at 2.0 Å", "on_the_relaxed_bare_face": "each element's outermost atom lies at a depth of 0.0 Å for Ge and 0.3 Å for Si", "hse06_gap_eV": 0.82, "r2scan_rvv10_gap_without_spin_orbit_coupling_eV": 0.47, "spin_orbit_coupling_included": true, "bare_ionisation_energy_eV": 5.25, "bare_electron_affinity_eV": 4.42}, "film": {"formula": "Co2MnSi", "space_group": "Fm-3m", "lattice_lengths_A": [5.573, 5.573, 5.573], "face": "(110)", "cells_in_the_ending": 1, "outer_planes_before_relaxing": "Co₂MnSi, Co₂MnSi at 2.0 Å", "on_the_relaxed_bare_face": "each element's outermost atom lies at a depth of 0.0 Å for Mn, 0.1 Å for Co and 0.2 Å for Si", "note": "The lattice lengths are the unstrained crystal's, and the bare levels the strained film's.", "bare_work_function_eV": 4.77}, "fit": "2 cells of Co₂MnSi(110) on 1 of Si₃Ge(112), with [001] along [1-10], in 42.4 Å² and 100 atoms; the film is strained by −1.6% and −1.8% in the plane and +1.9% along its normal", "values": {"electron_barrier_eV": 0.35, "hole_barrier_eV": 0.47, "work_of_separation_J_per_m2": 3.47, "shortest_distance_across_A": 2.22, "interface_dipole_eV": -0.01}, "standard_errors": {}, "definitions": {"electron_barrier_eV": "The substrate's conduction edge less the Fermi level.", "hole_barrier_eV": "The Fermi level less the substrate's valence edge.", "work_of_separation_J_per_m2": "The energy to part the interface into two relaxed slabs, with the film still strained.", "shortest_distance_across_A": "The shortest distance between an atom of the substrate and one of the film.", "interface_dipole_eV": "How far joining raises the film's levels against the substrate's, from where a common vacuum level puts them."}, "search": ["the learned potential PET-MAD, with D3's dispersion, relaxed 32 placings, and has a work of separation of 3.30 J/m² for this one", "Si₃Ge ends, before relaxing and in one cell of its face, in Si₃Ge, Si₃Ge at 2.0 Å", "Co₂MnSi ends, before relaxing and in one cell of its face, in Co₂MnSi, Co₂MnSi at 2.0 Å", "Si₃Ge's indices are on its ordered cell's axes, and its (112) is the (110) face of its parent diamond structure", "the far face of Si₃Ge, away from the interface, is capped with hydrogen, which the count of atoms includes", "the potential has no spin, and was given Ni in place of Co", "in the search, ferromagnetic Co₂MnSi kept its bulk's structure throughout"], "other_endings": [], "bonding": "shortest distance across 2.22 Å (Co–Si, the film's atom first); contacts within 1.17 times their covalent radii and 0.7 Å of both atoms' shortest: Co–Si 14.1 per nm² at 2.22–2.65 Å, Mn–Si 11.8 per nm² at 2.39–2.62 Å, Mn–Ge 2.4 per nm² at 2.43 Å, Si–Si 2.4 per nm² at 2.47 Å, Si–Ge 2.4 per nm² at 2.54 Å, Co–Ge 4.7 per nm² at 2.72–2.73 Å", "structure": {"cell_A": [[5.47, 0.0, 0.0], [0.0, 7.754, 0.0], [0.0, 0.0, 48.0]], "symbols": "Si Ge Si Si Si Ge Si Si Si Ge Si Si Si Ge Si Si Si Ge Si Si Si Ge Si Si Si Ge Si Si Si Ge Si Si Si Ge Si Si Si Ge Si Si Si Ge Si Si Si Ge Si Si H H H H Co Co Mn Si Co Co Mn Si Co Co Mn Si Co Co Mn Si Co Co Mn Si Co Co Mn Si Co Co Mn Si Co Co Mn Si Co Co Mn Si Co Co Mn Si Co Co Mn Si Co Co Mn Si", "substrate_atoms": 52, "positions_from_the_learned_potential_A": [[1.41, 3.8, 7.99], [2.72, 5.78, 8.0], [2.72, 1.87, 8.02], [1.35, 7.72, 8.02], [4.11, 1.85, 9.91], [0.01, 3.82, 9.91], [5.47, 7.69, 9.93], [4.1, 5.77, 9.94], [1.37, 7.66, 11.84], [2.73, 1.87, 11.86], [2.74, 5.75, 11.86], [1.37, 3.84, 11.88], [4.1, 5.72, 13.77], [0.0, 7.68, 13.79], [0.0, 3.8, 13.79], [4.1, 1.89, 13.81], [1.37, 3.79, 15.71], [2.74, 5.75, 15.73], [2.74, 1.88, 15.73], [1.37, 7.71, 15.75], [4.1, 1.86, 17.65], [0.0, 3.82, 17.67], [0.0, 7.7, 17.67], [4.1, 5.78, 17.69], [1.37, 7.69, 19.59], [2.74, 1.89, 19.61], [2.74, 5.77, 19.61], [1.37, 3.85, 19.63], [4.1, 5.76, 21.53], [0.0, 7.72, 21.55], [0.0, 3.84, 21.55], [4.1, 1.92, 21.57], [1.37, 3.83, 23.47], [2.74, 5.79, 23.49], [2.74, 1.91, 23.49], [1.37, 7.75, 23.51], [4.1, 1.89, 25.4], [5.46, 3.85, 25.43], [5.46, 7.72, 25.41], [4.1, 5.81, 25.45], [1.4, 7.68, 27.29], [2.74, 1.91, 27.36], [2.74, 5.77, 27.37], [1.37, 3.86, 27.38], [4.01, 5.81, 29.35], [0.01, 0.09, 29.17], [0.01, 3.97, 29.27], [4.02, 1.99, 29.37], [0.53, 3.8, 6.78], [3.62, 5.8, 6.76], [3.58, 1.84, 6.79], [0.48, 7.72, 6.8], [2.85, 3.43, 41.24], [0.11, 3.43, 41.24], [1.48, 5.37, 41.24], [4.22, 5.37, 41.24], [0.11, 5.37, 39.23], [2.85, 5.37, 39.23], [4.22, 3.43, 39.23], [1.48, 3.43, 39.23], [2.85, 3.43, 37.22], [0.11, 3.43, 37.22], [1.48, 5.37, 37.22], [4.22, 5.37, 37.22], [0.11, 5.37, 35.21], [2.85, 5.37, 35.21], [4.22, 3.43, 35.21], [1.48, 3.43, 35.21], [2.85, 3.43, 33.21], [0.11, 3.43, 33.21], [1.48, 5.37, 33.21], [4.22, 5.37, 33.21], [0.11, 5.37, 31.2], [2.85, 5.37, 31.2], [4.22, 3.43, 31.2], [1.48, 3.43, 31.2], [2.85, 7.31, 41.24], [0.11, 7.31, 41.24], [1.48, 1.49, 41.24], [4.22, 1.49, 41.24], [0.11, 1.49, 39.23], [2.85, 1.49, 39.23], [4.22, 7.31, 39.23], [1.48, 7.31, 39.23], [2.85, 7.31, 37.22], [0.11, 7.31, 37.22], [1.48, 1.49, 37.22], [4.22, 1.49, 37.22], [0.11, 1.49, 35.21], [2.85, 1.49, 35.21], [4.22, 7.31, 35.21], [1.48, 7.31, 35.21], [2.85, 7.31, 33.21], [0.11, 7.31, 33.21], [1.48, 1.49, 33.21], [4.22, 1.49, 33.21], [0.11, 1.49, 31.2], [2.85, 1.49, 31.2], [4.22, 7.31, 31.2], [1.48, 7.31, 31.2]], "relaxed_positions_A": [[1.41, 3.8, 7.99], [2.72, 5.78, 8.0], [2.72, 1.87, 8.02], [1.35, 7.72, 8.02], [4.11, 1.85, 9.91], [0.01, 3.82, 9.91], [5.47, 7.69, 9.93], [4.1, 5.77, 9.94], [1.37, 7.66, 11.84], [2.73, 1.87, 11.86], [2.74, 5.75, 11.86], [1.37, 3.84, 11.88], [4.1, 5.72, 13.77], [0.0, 7.68, 13.79], [0.0, 3.8, 13.79], [4.1, 1.89, 13.81], [1.37, 3.79, 15.71], [2.74, 5.75, 15.73], [2.74, 1.88, 15.73], [1.37, 7.71, 15.75], [4.1, 1.86, 17.65], [0.0, 3.82, 17.67], [0.0, 7.7, 17.67], [4.1, 5.78, 17.69], [1.37, 7.69, 19.59], [2.74, 1.89, 19.61], [2.74, 5.77, 19.61], [1.37, 3.85, 19.63], [4.1, 5.76, 21.53], [0.0, 7.72, 21.55], [0.0, 3.84, 21.55], [4.1, 1.92, 21.57], [1.37, 3.83, 23.47], [2.74, 5.79, 23.49], [2.74, 1.91, 23.49], [1.37, 7.75, 23.51], [4.1, 1.89, 25.41], [5.47, 3.84, 25.43], [5.46, 7.72, 25.42], [4.1, 5.8, 25.45], [1.39, 7.7, 27.31], [2.74, 1.91, 27.37], [2.75, 5.77, 27.38], [1.36, 3.86, 27.39], [3.84, 5.74, 29.45], [0.0, -0.05, 29.23], [0.02, 3.84, 29.32], [3.86, 1.93, 29.46], [0.53, 3.8, 6.78], [3.62, 5.8, 6.76], [3.58, 1.84, 6.79], [0.48, 7.72, 6.8], [2.69, 3.83, 41.24], [-0.04, 3.83, 41.24], [1.33, 5.76, 41.24], [4.06, 5.76, 41.24], [-0.04, 5.76, 39.23], [2.69, 5.76, 39.23], [4.06, 3.83, 39.23], [1.33, 3.83, 39.23], [2.69, 3.83, 37.22], [-0.04, 3.83, 37.22], [1.33, 5.76, 37.22], [4.06, 5.76, 37.22], [-0.04, 5.77, 35.24], [2.68, 5.77, 35.23], [4.07, 3.83, 35.24], [1.33, 3.83, 35.24], [2.72, 3.83, 33.29], [-0.06, 3.83, 33.22], [1.3, 5.77, 33.25], [4.08, 5.77, 33.22], [0.03, 5.76, 31.12], [2.68, 5.77, 31.35], [4.0, 3.84, 31.19], [1.42, 3.84, 31.34], [2.69, 7.7, 41.24], [-0.04, 7.7, 41.24], [1.33, 1.89, 41.24], [4.06, 1.89, 41.24], [-0.04, 1.89, 39.23], [2.69, 1.89, 39.23], [4.06, 7.7, 39.23], [1.33, 7.7, 39.23], [2.69, 7.7, 37.22], [-0.04, 7.7, 37.22], [1.33, 1.89, 37.22], [4.06, 1.89, 37.22], [-0.04, 1.89, 35.24], [2.69, 1.89, 35.23], [4.07, 7.71, 35.24], [1.33, 7.71, 35.23], [2.72, 7.71, 33.28], [-0.06, 7.71, 33.22], [1.3, 1.89, 33.25], [4.08, 1.89, 33.22], [0.04, 1.91, 31.13], [2.69, 1.9, 31.35], [4.01, 7.71, 31.17], [1.42, 7.71, 31.34]], "largest_force_eV_per_A": 0.031}, "notes_on_the_results": {"warnings": ["Alone, the slab of Si₃Ge has states deep in its gap, as a face that isn't fully reconstructed does. Its bare levels, the dipole and the work may therefore be far from a real surface's, and so may the line-up where the crystals hardly bond."]}, "run_times": ["structure search with the learned potential PET-MAD and D3 (100 atoms): 163 s on 16 vCPUs (AMD EPYC).", "r²SCAN+rVV10 potentials and edges of a bulk crystal in our DFT code (4 atoms): 4 s on 16 vCPUs (AMD EPYC).", "HSE06 band edges of a bulk crystal in our DFT code (4 atoms): 7 s on 16 vCPUs (AMD EPYC).", "r²SCAN+rVV10 relaxation of a slab in our DFT code, 3 runs (48 to 100 atoms): 86 to 2,505 s each on 16 vCPUs (AMD EPYC, Intel Xeon).", "r²SCAN+rVV10 single point of a slab in our DFT code, 3 runs (48 to 100 atoms): 39 to 527 s each on 16 vCPUs (AMD EPYC, Intel Xeon)."]}